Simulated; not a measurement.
{"formula": "SrS2O7", "space_group": "P-1", "property": "Bader charges", "method": {"name": "r²SCAN, with Bader's analysis of the density", "program": "our DFT code", "known_error": "In our tests on over 100 crystals, our DFT code's and VASP's mean charges of an element differed by 0.01 e in the median, and by about 0.3 e at most, in perchlorates, where our DFT code's match a calculation with all the electrons."}, "notes": ["Sites are numbered by element in the order of the structure's list, and are given only where an element's atoms differ by 0.05 e or more.", "A Bader charge is not an oxidation state: in a salt it's usually smaller, and in an alloy it also counts how the atoms share the space.", "Our own script averages the atoms' charges, and gives any maximum of the density on a bond between two like atoms of a non-metal or metalloid to those atoms.", "The remaining notes are on the crystal's structure and ground state.", "The gap in r²SCAN is typically 20 to 30% too narrow, by our tests."], "structure": {"cell": {"a": 5.542, "b": 7.751, "c": 9.45, "alpha": 93.94, "beta": 97.18, "gamma": 109.27}, "sites": [["Sr", "1a", 0, 0, 0], ["Sr", "1h", 0.5, 0.5, 0.5], ["S", "2i", 0.0018, 0.6485, 0.2661], ["S", "2i", 0.3262, 0.7289, 0.8148], ["O", "2i", 0.0764, 0.7949, 0.1769], ["O", "2i", 0.1439, 0.3187, 0.6245], ["O", "2i", 0.122, 0.8065, 0.8165], ["O", "2i", 0.2072, 0.5814, 0.3176], ["O", "2i", 0.2034, 0.5169, 0.8519], ["O", "2i", 0.407, 0.7169, 0.6756], ["O", "2i", 0.4637, 0.1958, 0.0665]], "relaxed_in": "r²SCAN", "starting_structure": "a guess, made by putting other elements into another crystal's structure, and relaxing or resizing it with learned potentials"}, "values": {"mean_charges_e": {"Sr": 1.76, "S": 4.02, "O": -1.4}, "charges_of_unlike_sites_e": {"O1": -1.42, "O2": -1.42, "O3": -1.42, "O4": -1.42, "O5": -1.28, "O6": -1.42, "O7": -1.42}, "mean_basin_volumes_Å3": {"Sr": 18.1, "S": 3.8, "O": 18.2}}, "ground_state": {"method": "r²SCAN", "program": "our DFT code", "energy_above_hull_meV_per_atom": 16, "magnetic_order": "none"}, "notes_on_the_results": {"notes": ["The basins leave out 19% of the cell, where the density is under 0.001 electrons per bohr³."]}, "run_times": {"this_property": ["Our DFT code, r²SCAN single point with Bader charges (20 atoms, 112 k-points): 17 s on 16 vCPUs (AMD EPYC)."]}}